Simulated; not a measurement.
{"formula": "Ba2Cu2AlF12", "space_group": "P-1", "property": "effective masses", "method": {"name": "r²SCAN without spin–orbit coupling or phonons, as the bare bands' conductivity masses, averaged over each edge's carriers at 300 K", "program": "The DFT code and BoltzTraP2 26.3.1", "known_error": "We have no test on magnets or on bands as narrow as its electrons' and holes', whose masses depend strongly on the functional, and whose real carriers often hop as small polarons."}, "notes": ["A carrier's mass is the harmonic mean over directions.", "The distance to the next band is the least at one k-point, among the states within 0.1 eV of the edge.", "The moments are held in their order, which a real crystal may have lost at 300 K. Another order, even of nearly the same energy, can halve or double a heavy mass.", "Values are capped at 50 mₑ. A heavier mass is only rough, and the interpolation's noise can make it far too light.", "The remaining notes are on the crystal's structure and ground state.", "r²SCAN can choose the wrong magnetic order, or give one to a crystal that really has none."], "caution": "Some of these results are doubtful; see the notes after them.", "values": {"electron_mass_mₑ": 37, "electron_masses_by_direction_mₑ": {"at 7° from a": 14, "at 3° from [01−1]": "over 50", "at 6° from [1−1−1]": "over 50"}, "electron_density_of_states_mass_mₑ": 14, "effective_density_of_conduction_states_at_300_K_per_cm3": 1.3e+21, "distance_to_the_next_conduction_band_of_its_spin_eV": 0.73, "hole_mass_mₑ": 15, "hole_masses_by_direction_mₑ": {"along a": 5.3, "at 5° from [01−1]": "over 50", "at 6° from [1−1−1]": "over 50"}, "hole_density_of_states_mass_mₑ": 11, "effective_density_of_valence_states_at_300_K_per_cm3": 9e+20, "distance_to_the_next_valence_band_of_its_spin_eV": 1.17}, "structure": {"cell": {"a": 5.196, "b": 6.824, "c": 7.37, "alpha": 64.43, "beta": 70.61, "gamma": 73.6}, "sites": [["Ba", "2i", 0.2027, 0.2957, 0.2628], ["Cu", "2i", 0.4482, 0.7264, 0.3274], ["Al", "1a", 0, 0, 0], ["F", "2i", 0.0454, 0.7296, 0.0056], ["F", "2i", 0.1007, 0.8937, 0.2454], ["F", "2i", 0.2544, 0.4689, 0.5372], ["F", "2i", 0.323, 0.8526, 0.528], ["F", "2i", 0.3597, 1.0179, 0.8553], ["F", "2i", 0.4569, 0.4111, 0.8596]], "relaxed_in": "r²SCAN", "starting_structure": "a guess, made by putting other elements into another crystal's structure, and relaxing or resizing it with learned potentials"}, "ground_state": {"method": "r²SCAN", "program": "dft", "energy_above_hull_meV_per_atom": 0, "magnetic_order": "antiferromagnetic", "kind_of_order_is_decided_in_this_method": false}, "notes_on_the_results": {"notes": ["Electrons: 14.5 mₑ at 7° from a, 80 at 3° from [01−1] and over 100000 at 6° from [1−1−1], with a harmonic mean of 36.8. Their density-of-states mass, with all bands and valleys, is 13.8 mₑ. At the edge's own wavevector, the next band of its spin lies 0.92 eV higher. Among the states within 0.1 eV of the edge, that vertical distance falls to about 0.73 eV.", "Holes: 5.27 mₑ along a, 100 at 5° from [01−1] and over 100000 at 6° from [1−1−1], with a harmonic mean of 15.0. Their density-of-states mass, with all bands and valleys, is 10.9 mₑ. At the edge's own wavevector, the next band of its spin lies 1.25 eV lower. Among the states within 0.1 eV of the edge, that vertical distance falls to about 1.17 eV.", "The gap of these bands, 0.22 eV, is well under HSE06's, 0.82, but HSE06 can overstate the gaps of such compounds, so either may be the nearer.", "The real crystal may be a metal, without these band edges.", "The magnetic cell is twice as large as the crystal's primitive cell. That folds the bands, so the next band can be the same one, brought from another wavevector.", "The remaining notes are on the crystal's structure and ground state.", "The magnetic order is undecided, since the lowest states are too close to rank with confidence.", "Without a U, the gap in r²SCAN of a compound with moments on an open d shell can be several times too narrow."]}, "run_times": {"this_property": ["r²SCAN single point with band energies, 5 runs (34 atoms, 105 k-points, spin-polarised): from 41 s (bands at 1 k-point) to 2.4 min (bands at 320 k-points) on 16 vCPUs (AMD EPYC), summing to 7.6 min.", "BoltzTraP2, band interpolation and Boltzmann transport (34 atoms, 4 bands, 145 irreducible k-points): 3 s on 4 vCPUs (AMD EPYC).", "Together these used 2.0 vCPU-hours."]}}